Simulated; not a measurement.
{"series": "On Cu(111) with an adatom, one Cu atom takes 2 Cl and then one py after another", "what_changes": "their number", "about": "These values are gathered from the members' own records, and the series may have further members that aren't given here. A pair of members is compared in the methods that have both. The methods disagree on it if two put it in opposite orders, each by more than any stated margin, and it's otherwise too close to tell if one is within that margin. Signs are counted likewise. A percentage is null where the mean size is within the margin. Agreement between methods doesn't show that they're right.", "quantities": [{"quantity": "the energy of the whole removal from this site, in eV", "methods_and_checks": ["A model of a step in thermal atomic layer etching. Materials and reagents are varied systematically, so this pair needn't be a known or workable etch. Each value is the energy of its equation's right side less the left, so a large positive one is a very unfavourable step. What isn't in square brackets is a gas. Each gas is the one written molecule, though some would condense or form dimers, as those of Al and Ga do strongly. Plane-wave PAW DFT, with no zero-point terms. Learned potentials proposed the structures, r²SCAN+rVV10 converged them, and any other method is a single point on those. RPBE has no dispersion term, so can put a state that dispersion binds, as it does a large adsorbed molecule, far too high. This sort of step hasn't been checked against measurements on surfaces."], "members": [{"member": "1", "note": "[surface] + 2 HCl + pyridine → [flat surface] + CuCl₂(py) + H₂.", "r²SCAN+rVV10": -0.97, "rev-vdW-DF2": -0.68, "RPBE": -0.61}, {"member": "2", "note": "[surface] + 2 HCl + 2 pyridine → [flat surface] + CuCl₂(py)₂ + H₂.", "r²SCAN+rVV10": -1.85, "rev-vdW-DF2": -1.44, "RPBE": -0.95}], "agreement": {"margin": 0.03, "all methods but RPBE": {"on_each_member's_sign": {"agree": 2, "disagree": 0}, "on_each_pair's_order": {"agree": 1, "disagree": 0}}, "all methods": {"on_each_member's_sign": {"agree": 2, "disagree": 0}, "on_each_pair's_order": {"agree": 1, "disagree": 0}}, "rev-vdW-DF2 against r²SCAN+rVV10": {"on_each_member's_sign": {"agree": 2, "disagree": 0}, "on_each_pair's_order": {"agree": 1, "disagree": 0}, "mean_difference": 0.35, "mean_absolute_difference_as_percent_of_the_mean_size": 24.8, "mean_absolute_difference_in_changes_between_members_as_percent_of_their_mean_size": 13.6}, "RPBE against r²SCAN+rVV10": {"on_each_member's_sign": {"agree": 2, "disagree": 0}, "on_each_pair's_order": {"agree": 1, "disagree": 0}, "mean_difference": 0.63, "mean_absolute_difference_as_percent_of_the_mean_size": 44.7, "mean_absolute_difference_in_changes_between_members_as_percent_of_their_mean_size": 61.4}}}, {"quantity": "the energy of the whole removal from the bulk crystal, in eV", "methods_and_checks": ["A model of a step in thermal atomic layer etching. Materials and reagents are varied systematically, so this pair needn't be a known or workable etch. Each value is the energy of its equation's right side less the left, so a large positive one is a very unfavourable step. What isn't in square brackets is a gas. Each gas is the one written molecule, though some would condense or form dimers, as those of Al and Ga do strongly. Plane-wave PAW DFT, with no zero-point terms. Learned potentials proposed the structures, r²SCAN+rVV10 converged them, and any other method is a single point on those. RPBE has no dispersion term, so can put a state that dispersion binds, as it does a large adsorbed molecule, far too high. This sort of step hasn't been checked against measurements on surfaces."], "members": [{"member": "1", "note": "[Cu's share of the crystal] + 2 HCl + pyridine → CuCl₂(py) + H₂.", "r²SCAN+rVV10": 0.0, "rev-vdW-DF2": 0.15, "RPBE": 0.1}, {"member": "2", "note": "[Cu's share of the crystal] + 2 HCl + 2 pyridine → CuCl₂(py)₂ + H₂.", "r²SCAN+rVV10": -0.88, "rev-vdW-DF2": -0.62, "RPBE": -0.23}], "agreement": {"margin": 0.03, "all methods but RPBE": {"on_each_member's_sign": {"agree": 1, "disagree": 0, "too_close_to_tell": 1}, "on_each_pair's_order": {"agree": 1, "disagree": 0}}, "all methods": {"on_each_member's_sign": {"agree": 1, "disagree": 0, "too_close_to_tell": 1}, "on_each_pair's_order": {"agree": 1, "disagree": 0}}, "rev-vdW-DF2 against r²SCAN+rVV10": {"on_each_member's_sign": {"agree": 1, "disagree": 0, "too_close_to_tell": 1}, "on_each_pair's_order": {"agree": 1, "disagree": 0}, "mean_difference": 0.205, "mean_absolute_difference_as_percent_of_the_mean_size": 46.6, "mean_absolute_difference_in_changes_between_members_as_percent_of_their_mean_size": 12.5}, "RPBE against r²SCAN+rVV10": {"on_each_member's_sign": {"agree": 1, "disagree": 0, "too_close_to_tell": 1}, "on_each_pair's_order": {"agree": 1, "disagree": 0}, "mean_difference": 0.375, "mean_absolute_difference_as_percent_of_the_mean_size": 85.2, "mean_absolute_difference_in_changes_between_members_as_percent_of_their_mean_size": 62.5}}}]}